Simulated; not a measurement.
{"material": "amorphous Ge₂₉Ga₈As₇S₃₁.₉Te₂₄.₁", "family": "chalcogenide glasses", "design": {"Ge": 29, "As": 7, "Sb": 0, "Si": 0, "Ga": 8, "chalcogens": {"S": 57, "Te": 43}}, "nominal_atomic_percent": {"Ge": 29, "Ga": 8, "As": 7, "S": 31.92, "Te": 24.08}, "method": "One small cell of this glass, which a learned potential quenched from the melt. r²SCAN-D3 in the DFT code relaxed the atoms without spin, in a cell whose volume the potential had set, and HSE06 was run on the result. A gap lies between a cell's highest filled and lowest empty levels at Γ. The gap without tail states leaves about four orbitals per hundred atoms out of each band. The formation energy is from the elements' crystals, with no correction. The quench is many orders of magnitude faster than any real melt's, and the glass has no hydrogen or pores, so a deposited film may be denser or lighter. This composition may crystallise or unmix when it is really melted. In tests r²SCAN-D3 lowered the potential's resting cells by 20 to 75 meV/atom, so the potential's structures are approximate.", "check_against_measurements": "None of these values has been checked against measurements.", "atoms_in_the_cell": {"As": 5, "Ga": 7, "Ge": 23, "S": 25, "Te": 19}, "shows_crystalline_order": false, "formation_energy_ev_per_atom": -0.187, "r2scan_gap_ev": 0.387, "r2scan_gap_without_tail_states_ev": 1.314, "hse06_gap_ev": 0.715, "hse06_gap_without_tail_states_ev": 1.72, "relaxation": {"converged": true, "steps": 12, "energy_change_ev": -1.507, "largest_force_left_ev_per_angstrom": 0.034}, "structure_from_the_learned_potential": {"cubic_cell_side_angstrom": 13.08, "positions_angstrom": {"As": [[3.878, 3.095, 7.321], [5.484, 12.888, 9.838], [6.39, 6.46, 8.041], [8.337, 6.697, 2.089], [4.81, 2.68, 12.769]], "Ga": [[3.342, 2.249, 3.286], [9.239, 4.463, 2.647], [11.758, 10.575, 6.872], [11.659, 12.554, 3.672], [11.66, 10.47, 0.57], [0.189, 9.295, 4.092], [1.712, 12.291, 5.74]], "Ge": [[9.807, 5.833, 6.187], [1.788, 11.08, 9.854], [7.743, 2.858, 8.745], [9.206, 12.446, 10.235], [7.209, 10.062, 0.145], [3.511, 7.063, 2.263], [10.739, 2.627, 5.238], [12.415, 8.233, 9.726], [9.375, 7.166, 12.96], [12.955, 0.659, 0.459], [3.278, 5.299, 9.94], [2.406, 6.674, 6.182], [3.964, 10.135, 3.288], [12.001, 1.793, 9.775], [12.01, 6.059, 3.892], [5.992, 11.644, 3.295], [4.676, 0.408, 0.586], [6.141, 3.531, 1.577], [3.076, 7.338, 8.577], [11.633, 4.369, 12.189], [9.407, 4.703, 9.628], [2.503, 3.396, 0.224], [8.745, 12.736, 5.731]], "S": [[3.706, 9.189, 1.272], [4.108, 5.019, 6.195], [1.995, 3.812, 2.325], [0.414, 11.659, 13.051], [1.742, 8.654, 9.986], [11.504, 4.53, 2.347], [3.113, 0.287, 2.131], [8.772, 3.959, 4.894], [12.478, 12.564, 5.9], [7.895, 8.324, 11.784], [11.499, 10.357, 2.956], [13.023, 8.847, 6.272], [5.437, 3.05, 3.605], [11.721, 4.174, 9.729], [5.168, 8.268, 8.614], [8.242, 2.828, 1.456], [9.291, 5.044, 11.959], [12.92, 1.05, 2.628], [0.576, 7.298, 3.028], [6.608, 0.005, 1.648], [2.298, 3.589, 8.849], [10.254, 7.342, 4.469], [9.522, 0.32, 3.736], [1.841, 10.936, 3.796], [1.394, 1.747, 12.255]], "Te": [[1.993, 5.679, 12.178], [6.15, 12.809, 5.62], [3.189, 11.224, 7.544], [9.423, 11.677, 12.936], [4.385, 11.583, 11.865], [10.809, 1.683, 12.322], [5.883, 4.991, 10.209], [9.258, 10.247, 6.295], [2.124, 1.875, 5.614], [12.396, 4.822, 6.191], [4.45, 7.951, 4.726], [11.996, 10.984, 9.477], [6.035, 6.103, 0.99], [8.995, 7.215, 8.644], [11.869, 8.05, 12.562], [9.841, 1.309, 7.7], [7.374, 1.35, 11.022], [7.718, 9.721, 2.831], [7.194, 10.993, 9.248]]}}, "structure_relaxed_by_dft": {"cubic_cell_side_angstrom": 13.08, "positions_angstrom": {"As": [[3.824, 3.134, 7.282], [5.813, 12.776, 9.62], [6.362, 6.678, 8.267], [8.336, 6.619, 2.246], [4.86, 2.645, 12.731]], "Ga": [[3.299, 2.184, 3.219], [9.253, 4.355, 2.49], [11.717, 10.463, 6.811], [11.571, 12.44, 3.615], [11.558, 10.48, 0.53], [0.175, 9.206, 4.024], [1.683, 12.214, 5.793]], "Ge": [[9.825, 5.734, 5.966], [1.626, 11.125, 9.899], [7.708, 2.994, 8.643], [9.515, 12.516, 10.494], [7.113, 10.288, 0.278], [3.715, 6.952, 2.451], [10.926, 2.505, 5.094], [12.55, 8.108, 9.83], [9.284, 7.163, 13.066], [12.913, 0.664, 0.325], [3.289, 5.36, 9.86], [2.417, 6.798, 6.146], [3.891, 10.122, 3.387], [12.183, 2.194, 9.601], [12.112, 5.972, 3.64], [5.939, 11.603, 3.418], [4.53, 0.389, 0.54], [6.098, 3.455, 1.607], [3.05, 7.53, 8.582], [11.712, 4.588, 12.224], [9.323, 4.828, 9.712], [2.593, 3.383, 0.217], [8.736, 12.647, 5.84]], "S": [[3.65, 9.104, 1.443], [4.161, 5.109, 6.344], [2.031, 3.828, 2.284], [0.306, 11.636, 12.902], [1.832, 8.679, 10.259], [11.536, 4.443, 2.078], [2.919, 0.262, 2.027], [8.974, 3.798, 4.733], [12.447, 12.456, 5.827], [7.811, 8.449, 12.1], [11.482, 10.27, 2.907], [12.977, 8.734, 6.193], [5.393, 2.887, 3.623], [11.645, 4.485, 9.522], [5.123, 8.407, 9.028], [8.18, 2.742, 1.346], [9.312, 5.029, 12.053], [12.61, 1.059, 2.49], [0.679, 7.3, 2.89], [6.383, 12.925, 1.653], [2.317, 3.52, 8.938], [10.35, 7.213, 4.15], [9.49, 0.285, 3.879], [1.781, 10.934, 3.794], [1.374, 1.808, 12.202]], "Te": [[2.155, 5.684, 12.173], [6.129, 12.769, 5.772], [3.085, 11.088, 7.593], [9.423, 11.869, 0.138], [4.28, 11.793, 11.593], [10.899, 1.876, 12.075], [5.869, 4.992, 10.271], [9.239, 10.18, 6.173], [2.037, 1.845, 5.541], [12.467, 4.841, 5.994], [4.591, 8.069, 4.927], [11.813, 10.714, 9.425], [6.062, 6.014, 1.021], [8.859, 7.334, 9.0], [11.87, 7.994, 12.668], [9.961, 1.506, 7.607], [7.487, 1.398, 10.873], [7.554, 9.682, 2.909], [7.594, 10.904, 9.542]]}}, "run_times": ["a learned potential's quench at 0.5 K/ps in LAMMPS, 4 melts to a run, 4 runs (399 to 401 atoms): 4,737 to 4,771 s each on 4 vCPUs (Intel Xeon).", "a learned potential's quench of 6 small cells in LAMMPS (79 atoms): 258 s on 4 vCPUs (AMD EPYC).", "r²SCAN-D3 relaxation, 6 runs (79 to 80 atoms): 61 to 199 s each on 16 vCPUs (AMD EPYC, Intel Xeon).", "r²SCAN-D3 single point, 6 runs (79 to 80 atoms): 7 to 29 s each on 16 vCPUs (AMD EPYC, Intel Xeon).", "HSE06 single point, 6 runs (79 to 80 atoms): 31 to 42 s each on 16 vCPUs (AMD EPYC, Intel Xeon)."]}